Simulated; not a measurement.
{"title": "Electromigration barriers: the Al interstitial in Al2Ca", "crystal": {"formula": "Al2Ca", "structure": "C15", "space group": "Fd-3m (227)", "r²SCAN conventional cell's edges in Å, and its angles": [7.983, 7.983, 7.983, 90.0, 90.0, 90.0]}, "method": "Plane-wave PAW DFT in our DFT code, in a periodic cell of 96 sites, at the perfect crystal's lattice at 0 K, with no spin–orbit coupling or zero-point energy. The learned potential PET-MAD proposed the starting structures, and gives none of the values. Structures and vibrations are r²SCAN's, without spin, with 0.25 eV of Gaussian smearing and k-points about 0.23 Å⁻¹ apart. Energies are single points on an interpolated mesh that is three times as fine, extrapolated from 0.15 eV of smearing to none, each with a search for lower electronic and magnetic states at 0.39 Å⁻¹. PBEsol and RPBE take those structures, scaled to their own volumes of the crystal. The smooth cutoff's middle is 360 eV in r²SCAN and 360 eV in the others. Each energy is corrected to zero pressure, by r²SCAN's stress and bulk modulus. The vibrations of form 2 and form 3 were run separately, in 4 minutes on an H100, and aren't among its listed runs.", "lab_check": "This method missed its lab check. The main method differed from the measured values of 12 energies of vacancies' formation and migration by 12% on average; 5 elements' activation energies of self-diffusion by 3% on average; 5 elements' diffusion coefficients at high temperatures by a factor of 6.9 on average (all too low); 7 tracers' activation energies in compounds by 27% on average (5 too high); and 4 tracers' diffusion coefficients in compounds by a factor of 110 on average (all too low). Those are in Al, Co, Cu, Mo, MoSi2, Ni2Si, Ni3Al, NiAl, TiAl and W, and we found no firm value for Ru, Rh or Ir. Only the compounds' tracers were outside our limits. Compounds were taken as exactly stoichiometric, though a slight excess of one element can move their energies by more than these misses.", "our_tests": "In r²SCAN, in five or six crystals of high symmetry, cells of over twice the size moved 24 single defects' formation energies by 2% on average (0.13 eV at most), and 10 vacancies' barriers by 2% (0.08 eV). One of those cells' 9 searches for an interstitial missed its lowest form, by 0.2 eV. Denser k-points moved such energies by under 1% on average, and prefactors by up to threefold. A second search, on another potential, repeated 20 of 20 defects' barriers, and VASP's single points differed on 13 by under 1% on average (0.04 eV at most). A search can still miss a lower form or route. ", "about": "As this defect travels it carries 1 Al atom with it. A migration barrier is the highest saddle of the lowest route found on which the defect advances without end, over the lowest form that has the same atoms, which needn't lie on that route. How much it carries depends on its number too, so the activation energy adds its formation energy, with atoms taken from or given to the bulk. That is an effective energy at 300 °C, with the chemical potentials that the bulk's single defects set at the exact composition. Rates are from classical harmonic transition-state theory, with the forms in equilibrium with each other, and are poor for barriers under about 0.15 eV. All methods use r²SCAN's vibrations of all the free atoms, in which any mode under 1.0 THz counts as that, but for a saddle's unstable one. Diffusion is that of a walk on the listed hops. A hop with no prefactor of its own takes that of r²SCAN's limiting one, and a form with no vibrations of its own takes the entropy of r²SCAN's lowest. The walk's count of parallel paths can be threefold off. The temperatures stand for a working chip, an accelerated test and the hottest step in making its wiring, at zero pressure. The current's force isn't calculated here. Lengths are in Å, volumes in Å³, charges in e and moments in μB. Bader charges are rough, and are left out where the program found their basins unstable.", "search": {"about": "The potential tried the extra atom's hops, alone and in exchange with a neighbour. The defect could have at most two further misplaced atoms or empty sites, within about 5 Å. It sought no saddle over 7 eV. r²SCAN screened the likely hops by single points, and refined the lowest routes by climbing-image elastic bands.", "on the potential": {"forms": 4, "elastic bands": 194}, "in r²SCAN": {"single points": 10, "relaxations": 4, "elastic bands": 2}}, "effective formation energy of its lowest form, eV": {"r²SCAN": 3.02, "PBEsol": 2.98, "RPBE": 2.77, "spread": "0.25 eV, or 9% of their mean size"}, "supercell": [[7.9829, 7.9829, 7.9829], [-7.9829, 7.9829, 7.9829], [-7.9829, -7.9829, 7.9829]], "perfect crystal, in r²SCAN": {"Al": {"mean Bader charge": -0.64, "mean Bader volume": 24.5}, "Ca": {"mean Bader charge": 1.27, "mean Bader volume": 14.6}}, "forms, with energies over each method's lowest": [{"form": 1, "energy, eV": {"r²SCAN": 0.0, "PBEsol": 0.46, "RPBE": 0.0}, "in r²SCAN": {"parts": [{"part": "Al interstitial", "neighbours": {"Al": "4 at 2.38"}}], "other atoms far off any site, with that distance": [["Al", 0.65], ["Al", 0.65], ["Al", 0.65], ["Al", 0.65]], "structure": {"elements, in order": "Al65Ca32", "positions": [[0.6205, 3.3699, 3.3691], [-4.6137, 8.6062, 11.352], [-4.6135, -4.6138, 8.605], [-3.0051, 0.999, 4.9902], [-3.0358, 2.9998, 7.0271], [-0.9986, 0.9989, 6.9966], [-1.1464, 3.0259, 5.1378], [0.966, 5.1368, 5.1378], [0.9915, 7.0272, 7.0272], [2.9923, 4.99, 6.9968], [-4.9906, -0.9863, 12.9732], [-2.8455, -2.8459, 8.949], [-2.9928, -0.9862, 10.9757], [-8.9692, 4.9899, 18.9583], [-0.9557, -0.9559, 8.9747], [1.0137, 1.0141, 8.9742], [1.0141, 2.9773, 10.9837], [-5.0058, 8.9974, 18.9664], [2.9773, 2.9773, 8.9743], [4.9472, 4.9471, 8.9746], [-3.0052, -0.9983, 2.9927], [-8.9817, 4.9779, 10.9755], [-1.1466, -1.1458, 0.966], [-6.9688, 0.9911, 8.9972], [-6.969, 3.0004, 10.9605], [-5.0053, 0.9912, 10.9604], [-5.0056, 3.0003, 8.9971], [-2.993, 4.9779, 8.982], [-2.8456, 6.8379, 11.0082], [-0.9557, 4.9473, 10.9828], [-0.9863, 6.9845, 8.982], [0.9911, 8.9974, 8.9969], [0.9911, 10.9602, 10.9602], [3.0004, 8.997, 10.9603], [-4.9824, 2.9771, 16.9801], [-3.0358, 0.9917, 12.9303], [-3.005, 2.9928, 14.9677], [-1.146, 0.9662, 14.8206], [-0.9984, 2.9928, 12.9611], [0.9985, 4.9899, 12.9612], [-6.9843, -0.9863, 6.9844], [-4.9575, -2.8458, 6.8376], [-4.9833, -0.9555, 4.9473], [-10.9757, 0.9993, 12.9606], [-10.8285, 3.0252, 14.8202], [-8.9691, 0.9992, 14.9673], [-8.9385, 2.9997, 12.9301], [-6.9841, 4.9782, 12.9729], [-6.984, 6.9843, 14.9797], [-4.983, 4.9476, 15.0103], [-4.9573, 6.8376, 13.1203], [-2.8456, 8.9486, 13.1204], [-2.993, 10.9757, 14.9796], [-0.9559, 8.9745, 15.0102], [-0.9866, 10.9755, 12.9727], [0.9919, 12.9296, 12.93], [-7.0165, 6.8366, 6.8363], [-4.9901, 4.9775, 6.984], [-12.973, -0.9987, 12.9605], [-3.005, 4.99, 16.9645], [-11.0189, -0.9554, 10.9828], [-9.1295, -2.8455, 11.0083], [-8.9818, -0.9863, 8.9816], [1.9939, 1.9962, 1.9953], [0.6228, 0.6202, 0.6214], [3.9389, 3.9398, 3.9398], [5.9385, 5.9384, 5.9386], [-0.0044, 3.9957, 8.0147], [1.9958, 5.9871, 9.9789], [3.9596, 7.9785, 7.9785], [-2.0002, 1.9952, 1.9954], [-0.0046, -0.0044, 11.9432], [-5.9871, -5.9874, 5.983], [-3.9869, -3.9869, 3.9603], [-1.9469, -1.9469, 5.9385], [0.0519, 0.0515, 3.9398], [1.9952, 1.9958, 5.9923], [-3.987, 3.9603, 11.9788], [-1.9473, 5.9386, 14.0188], [0.0314, 7.9786, 11.9787], [-5.9874, 1.9956, 5.9875], [-4.0228, 3.9956, 3.9958], [-2.0444, 6.0361, 6.0363], [-7.9315, -4.0424, 8.0344], [-5.987, -1.9913, 9.9789], [-3.9869, 0.0312, 7.9787], [-1.9958, 1.9959, 9.9789], [-7.9513, 3.996, 15.9614], [-5.9872, 5.9872, 17.9618], [-3.9873, 7.9789, 15.9974], [-9.9786, 1.9957, 9.9787], [-7.9874, 3.9602, 7.9786], [-5.9868, 5.9823, 9.9786], [-4.0426, 8.0343, 8.034], [-1.9908, 9.9789, 9.9783], [-7.9872, 0.0311, 11.9789], [-5.987, 1.996, 13.9701]]}}}, {"form": 2, "energy, eV": {"r²SCAN": 0.1, "PBEsol": 0.0, "RPBE": 0.07}, "in r²SCAN": {"parts": [{"part": "Al interstitial", "neighbours": {"Al": "3 at 2.47", "Ca": "1 at 2.60"}}], "other atoms far off any site, with that distance": [["Ca", 1.02]], "its vibrations' entropy over form 1's, with thermal expansion, in k": -2.6, "its share of these defects at 300 °C": 0.03}}, {"form": 3, "energy, eV": {"r²SCAN": 0.17, "PBEsol": 0.12, "RPBE": 0.09}, "in r²SCAN": {"parts": [{"part": "Al interstitial", "neighbours": {"Al": "1 at 2.35, 2 at 2.53, 1 at 2.75", "Ca": "1 at 2.69, 2 at 3.06"}}], "dumbbell": "Al and Al share Al's site, 2.35 Å apart.", "other atoms far off any site, with that distance": [["Al", 1.17]], "note": "It lies at a hop's highest point, with one unstable vibration, and so isn't counted as a resting form."}}], "hops, with energies likewise": [{"hop": 1, "from form": 2, "to form": 2, "moves": ["Al goes 1.71 Å along about ⟨100⟩, from Al's site to off the sites", "Al goes 1.7 Å along about ⟨100⟩, from off the sites to Al's site"], "saddle, eV": {"r²SCAN": 0.17, "PBEsol": 0.12, "RPBE": 0.09}, "r²SCAN Vineyard prefactor from form 1, THz": 4.6}, {"hop": 2, "from form": 1, "to form": 1, "moves": ["Al goes 1.08 Å along about ⟨-111⟩, from Al's site to off the sites", "Al goes 1.08 Å along about ⟨-111⟩, from off the sites to Al's site"], "saddle, eV": {"r²SCAN": 0.11, "PBEsol": 0.56, "RPBE": 0.09}, "r²SCAN Vineyard prefactor from form 1, THz": 1.8}], "directions": {"in any direction": {"the hops in one period of r²SCAN's route, each in some orientation and sense": [2, 2], "limiting hop": {"r²SCAN": 2, "PBEsol": 1, "RPBE": 1}, "migration barrier, eV": {"r²SCAN": 0.11, "PBEsol": 0.12, "RPBE": 0.09, "spread": "0.03 eV, or 27% of their mean size"}, "activation energy, with its formation, eV": {"r²SCAN": 3.13, "PBEsol": 3.09, "RPBE": 2.85, "spread": "0.27 eV, or 9% of their mean size"}, "r²SCAN migration volume": 1.2, "rates": {"r²SCAN unstable mode, i THz": 1.9, "r²SCAN Vineyard prefactor from form 1, in the fixed cell, THz": 1.8, "prefactor with thermal expansion, as used, THz": 2.4, "prefactor in a method with another limiting hop or lowest form, from r²SCAN's vibrations of those, with thermal expansion, as used, THz": {"PBEsol": 1.1, "RPBE": 0.08}, "log10 of the passages over one such saddle each way, per second, over the number of defects in the lowest form": {"100 °C": {"r²SCAN": 10.9, "PBEsol": 10.5, "RPBE": 9.7, "spread": 1.2}, "300 °C": {"r²SCAN": 11.4, "PBEsol": 11.0, "RPBE": 10.1, "spread": 1.3}, "400 °C": {"r²SCAN": 11.6, "PBEsol": 11.2, "RPBE": 10.3, "spread": 1.3}}}, "log10 of the defect's own diffusion coefficient at 300 °C, in cm²/s": {"r²SCAN": -3.7, "PBEsol": -4.2, "RPBE": -3.5}, "limiting saddle, in r²SCAN": {"moving atoms": [{"element": "Al", "off the straight line": 0.0, "neighbours": {"Al": "1 at 2.33, 3 at 2.43"}}, {"element": "Al", "off the straight line": 0.0, "neighbours": {"Al": "1 at 2.33, 3 at 2.43"}}], "structure": {"elements, in order": "Al65Ca32", "positions": [[0.3247, 3.6667, 3.6669], [-4.6973, 8.6886, 11.1352], [-4.6972, -4.8307, 8.6886], [-3.0697, 0.9279, 5.0153], [-3.0958, 2.9846, 7.0872], [-1.0239, 0.9279, 7.0612], [-1.2901, 2.8349, 5.2815], [1.1564, 5.2815, 5.2816], [1.0068, 7.0872, 7.0872], [3.0635, 5.0153, 7.0612], [-4.9195, -0.9218, 12.9983], [-2.9176, -2.9237, 8.9549], [-2.9907, -0.9949, 10.9766], [-8.9839, 4.9808, 18.9656], [-0.986, -0.9979, 8.9928], [1.0039, 1.0064, 8.9778], [0.9978, 2.9936, 10.9766], [-5.0251, 9.0165, 18.9592], [2.985, 2.9875, 8.9778], [4.9893, 4.9774, 8.9928], [-2.9966, -1.0008, 2.9936], [-8.9723, 4.9923, 10.9826], [-1.0678, -1.0739, 0.972], [-6.9791, 0.9949, 8.9894], [-6.9851, 2.9936, 10.9766], [-4.9979, 0.9949, 10.9705], [-5.0251, 2.9933, 9.0165], [-2.9936, 4.9782, 8.9919], [-2.8915, 6.8829, 10.9856], [-0.9622, 4.9536, 10.9769], [-0.9868, 6.9851, 8.9919], [0.9981, 9.0165, 9.0165], [0.9978, 10.9765, 10.9766], [2.9965, 8.9893, 10.9705], [-4.9864, 2.9875, 16.9723], [-2.9937, 1.0098, 12.9604], [-2.9966, 2.9936, 14.9651], [-1.0678, 0.9719, 14.892], [-0.9894, 2.9997, 12.9753], [0.9918, 4.9808, 12.9753], [-6.9851, -0.9949, 6.9821], [-4.9635, -2.9237, 6.909], [-5.0013, -0.9979, 4.9774], [-10.9766, 1.0089, 12.9612], [-10.8745, 3.0026, 14.8659], [-8.9698, 1.0089, 14.968], [-8.9452, 2.9939, 12.9366], [-6.9912, 4.9923, 12.9638], [-6.9851, 6.9821, 14.971], [-5.0013, 4.9774, 14.9681], [-4.9635, 6.909, 13.0422], [-2.9176, 8.9548, 13.0422], [-2.9907, 10.9765, 14.971], [-0.986, 8.9927, 14.968], [-1.0009, 10.9826, 12.9638], [0.9975, 12.9366, 12.9366], [-6.9941, 6.8829, 6.883], [-5.0005, 4.9782, 6.9851], [-12.9834, -0.9979, 12.9612], [-3.0697, 5.0153, 16.8939], [-11.0787, -0.8958, 10.9676], [-9.273, -2.7015, 10.818], [-9.0068, -0.9219, 8.9109], [1.671, 2.3204, 2.3204], [0.8392, 0.7057, 0.7057], [3.9558, 3.9681, 3.9682], [5.9791, 5.9629, 5.9629], [0.0005, 3.9909, 8.0163], [2.0017, 5.9927, 9.9988], [3.9996, 8.0072, 8.0073], [-1.9602, 2.019, 2.0191], [-0.0061, -0.0056, 11.9544], [-5.9877, -5.9867, 5.9539], [-3.9859, -3.9854, 3.9714], [-1.9715, -1.9876, 5.9629], [0.0233, 0.0356, 3.9682], [1.9724, 2.019, 5.9517], [-3.9859, 3.9714, 11.9805], [-1.9715, 5.9629, 13.9783], [0.02, 7.9773, 11.9805], [-6.0073, 1.9897, 5.9928], [-4.0248, 3.9909, 3.991], [-2.0015, 5.993, 5.993], [-7.9597, -4.0148, 8.0186], [-6.0105, -2.0314, 10.002], [-4.0158, -0.0082, 8.0072], [-2.0014, 1.9897, 9.9988], [-7.9629, 3.9975, 15.9603], [-6.0073, 5.9928, 17.9556], [-4.0158, 8.0072, 15.9578], [-9.9843, 2.0158, 9.9727], [-7.989, 3.9714, 7.9774], [-5.9877, 5.9539, 9.9792], [-3.9857, 7.9771, 7.9772], [-1.9625, 9.9792, 9.9792], [-7.9825, 0.0333, 11.9739], [-5.9812, 2.0158, 13.9758]]}}}}, "for reference, copper's vacancy, calculated alike": {"migration barrier, eV": {"r²SCAN": 0.81, "PBEsol": 0.82, "RPBE": 0.69}, "activation energy, with its formation, eV": {"r²SCAN": 1.96, "PBEsol": 2.07, "RPBE": 1.68}}, "run_times": ["r²SCAN relaxation of the crystal, and its stresses in each functional, in our DFT code (6 atoms): 47 s on 16 vCPUs (AMD EPYC).", "r²SCAN relaxation in our DFT code (96 atoms): 10 s on 16 vCPUs (AMD EPYC).", "r²SCAN single point, with a search for lower electronic states, in our DFT code, 6 runs (96 to 97 atoms): 12 to 20 s each on one H200.", "PBEsol single point, with a search for lower electronic states, in our DFT code, 6 runs (96 to 97 atoms): 9 to 11 s each on one H200.", "RPBE single point, with a search for lower electronic states, in our DFT code, 6 runs (96 to 97 atoms): 10 to 14 s each on one H200.", "r²SCAN vibrations in our DFT code, 3 runs (96 to 97 atoms): 8 to 87 s each on one H200.", "search for forms and paths on a learned potential (97 atoms): 2,400 s on 16 vCPUs (AMD EPYC).", "r²SCAN single points on proposed structures in our DFT code, 2 runs (97 atoms): 9 to 11 s each on one H200.", "r²SCAN relaxation in our DFT code, 4 runs (97 atoms): 7 to 8 s each on one H200.", "r²SCAN climbing-image elastic band in our DFT code, 2 runs (97 atoms): 12 to 14 s each on one H200.", "r²SCAN vibrations in our DFT code (97 atoms): 1,097 s on 16 vCPUs (Intel Xeon).", "r²SCAN vibrations in our DFT code (97 atoms): 45 s on one H100."]}